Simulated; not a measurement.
{"property": "energy of slip along a plane", "host": "InN", "host_structure": "wurtzite", "slip": "slip by 1/3[-1 -1 2 3] on (1 1 -2 2)", "series": ["The slip by 1/3[-1 -1 2 3] on (1 1 -2 2) in wurtzite crystals", "Slip in wurtzite InN"], "definition": "It's the generalised stacking-fault energy: the excess over the perfect crystal, for each unit of area, as the crystal above a plane slips on that below. Its highest value is the unstable fault energy, and isn't a dislocation's Peierls barrier. On the straight path the atoms and the cell relax only along the normal. No atom relaxes along the vector, and the plane keeps its smallest cell, so a lower route may exist. Where the plane has unlike gaps between its layers of atoms, the curve is for one of them, which the structure shows.", "method": "r²SCAN, with plane waves and PAW, in a leaning periodic cell of 60 atoms with no vacuum, and one slip plane in its 23 Å. The learned potential PET-MAD mapped 187 shifts, up to 2.4 Å to either side of the straight path. It found no route over 4% lower, and r²SCAN's top fell by under 2% when it was shaken and freed sideways. The plane waves faded out smoothly about a cutoff of 510 eV, with Gaussian smearing of 0.05 eV, and energies are taken to zero width. It was relaxed on 5×4×1 (generalised) k-points, and its energy is on 8×7×1. The DFT code's search for lower electronic states ran on each final structure, and included magnetic ones. HSE06, PBEsol and LDA repeated the highest points as single points on r²SCAN's structures, at 480, 480 and 480 eV. The structures were scaled by 0.998 for PBEsol and 0.988 for LDA, which brings the pure host to that functional's own volume. HSE06 took the coarser mesh, and its energies add r²SCAN's change from that to the finer one. There is no spin–orbit coupling, and no vibration or temperature. Neighbours are listed out to 2.64 Å, or to 1.22 times the nearest one's distance if that is more.", "known_errors": "The energy of slip hasn't been checked against measurements. Cells half as long again moved six curves' tops by 0.3% on average. A search on a wider grid, with about four times the points, found no lower unbroken path for any of 20 curves drawn at random.", "geometry_r2SCAN": {"vector_in_the_printed_cells_ang": [0.0, 6.732, 0.0], "its_length_ang": 6.732, "gap_between_the_atomic_planes_ang": 1.144}, "straight_path": {"highest_energy_mJ_per_m2": {"r2SCAN": 2259, "HSE06": 2308, "PBEsol": 2173, "LDA": 2324}, "agreement": "The methods agree on the sign. They span 151, or 7% of their mean size.", "its_share_of_the_vector": 0.75, "steepest_slope_r2SCAN_GPa": 23.17, "curve_r2SCAN": {"share_of_the_vector": [0.062, 0.125, 0.188, 0.25, 0.312, 0.375, 0.438, 0.5, 0.562, 0.625, 0.688, 0.75, 0.812, 0.875, 0.938], "energy_mJ_per_m2": [476, 1093, 1520, 1715, 1599, 1196, 825, 1078, 1569, 1927, 2171, 2259, 2086, 1528, 608], "restoring_stress_GPa": [16.21, 12.5, 7.69, 1.21, -6.75, -11.25, -3.09, 12.07, 10.16, 7.08, 4.28, -0.54, -8.17, -18.47, -22.99], "expansion_along_the_normal_ang": [0.12, 0.26, 0.35, 0.38, 0.33, 0.23, 0.14, 0.21, 0.37, 0.48, 0.55, 0.57, 0.49, 0.32, 0.11], "gap_on_the_mesh_eV": [0.68, 0.34, 0.16, 0.13, 0.17, 0.38, 0.73, 0.65, 0.32, 0.12, 0.04, 0.04, 0.08, 0.27, 0.69], "shortest_distance_across_the_plane_ang": ["In–N 2.01", "In–N 1.99", "In–N 1.98", "In–N 1.98", "In–N 1.99", "In–N 2.03", "In–N 2.16", "In–N 2.08", "In–N 2.02", "In–N 1.99", "In–N 1.98", "In–N 1.98", "In–N 1.98", "In–N 1.97", "In–N 1.99"]}, "at_the_highest_point_r2SCAN": {"on_the_coarser_mesh_mJ_per_m2": 2259, "nearest_inequivalent_atoms": [{"element": "In", "height_ang": -2.28, "neighbours_ang": "1 N at 2.165, 1 N at 2.174, 1 N at 2.185, 1 N at 2.205", "bader_charge_e": 1.52}, {"element": "N", "height_ang": -1.13, "neighbours_ang": "1 In at 2.135, 1 In at 2.165, 1 In at 2.174", "bader_charge_e": -1.53}, {"element": "In", "height_ang": -0.99, "neighbours_ang": "1 N at 1.982, 1 N at 2.081, 1 N at 2.135", "bader_charge_e": 1.38}, {"element": "N", "height_ang": 0.99, "neighbours_ang": "1 In at 1.982, 1 In at 2.050, 1 In at 2.139", "bader_charge_e": -1.46}, {"element": "In", "height_ang": 1.18, "neighbours_ang": "1 N at 2.139, 1 N at 2.153, 1 N at 2.162", "bader_charge_e": 1.53}, {"element": "N", "height_ang": 2.31, "neighbours_ang": "1 In at 2.153, 1 In at 2.162, 1 In at 2.172, 1 In at 2.183", "bader_charge_e": -1.52}], "cell_ang": [[6.145, 0.0, 0.0], [0.0, 6.733, 0.0], [-3.072, -2.238, 23.181]], "atoms_ang": ["N 1.024 0.905 0.709", "N 2.048 4.271 0.709", "In 4.096 4.857 1.051", "In 5.120 1.491 1.051", "N 4.096 -0.030 2.201", "N 5.120 3.336 2.201", "In 1.024 3.923 2.577", "In 2.048 0.557 2.577", "N 1.024 5.768 3.733", "N 2.048 2.401 3.733", "In 4.096 2.988 4.057", "In 5.120 -0.378 4.057", "N 4.096 4.833 5.208", "N 5.120 1.467 5.208", "In 1.024 2.054 5.611", "In 2.048 5.420 5.611", "N 1.024 3.898 6.767", "N 2.048 0.532 6.767", "In 4.096 1.119 7.045", "In 5.120 4.485 7.045", "N 4.096 2.964 8.204", "N -1.024 -0.403 8.204", "In 1.024 0.184 8.688", "In 2.048 3.550 8.688", "N 1.024 2.029 9.839", "N 2.048 5.395 9.839", "In 4.096 -0.750 9.982", "In -1.024 2.616 9.982", "N 4.096 -0.589 11.957", "N -1.024 2.778 11.957", "In 1.024 3.364 12.148", "In 2.048 -0.002 12.148", "N 1.024 5.209 13.275", "N 2.048 1.843 13.275", "In 4.096 2.430 13.699", "In -1.024 -0.937 13.699", "N 4.096 4.275 14.861", "N -1.024 0.908 14.861", "In 1.024 1.495 15.172", "In 2.048 4.861 15.172", "N 1.024 3.340 16.323", "N 2.048 -0.026 16.323", "In -2.048 0.560 16.711", "In -1.024 3.927 16.711", "N -2.048 2.405 17.861", "N -1.024 -0.961 17.861", "In 1.024 -0.374 18.197", "In 2.048 2.992 18.197", "N 1.024 1.471 19.350", "N 2.048 4.837 19.350", "In -2.048 -1.309 19.722", "In -1.024 2.057 19.722", "N -2.048 0.536 20.873", "N -1.024 3.902 20.873", "In 1.024 4.489 21.217", "In 2.048 1.123 21.217", "N 1.024 -0.399 22.369", "N 2.048 2.967 22.369", "In -2.048 3.554 22.737", "In -1.024 0.188 22.737"]}}, "perfect_crystal_r2SCAN": {"space_group": "P6_3mc (186)", "unstrained_cell_to_which_the_indices_refer": {"a_ang": 3.548, "b_ang": 3.548, "c_ang": 5.722, "alpha": 90.0, "beta": 90.0, "gamma": 120.0}, "bulk_modulus_at_fixed_shape_and_sites_GPa": 140, "unstrained_gap_eV": 0.08, "atoms": [{"element": "N", "neighbours_ang": "3 In at 2.161, 1 In at 2.171", "bader_charge_e": -1.55}, {"element": "In", "neighbours_ang": "3 N at 2.161, 1 N at 2.171", "bader_charge_e": 1.55}]}, "run_times": ["r²SCAN relaxation of the perfect crystal, in the DFT code (4 atoms): 14 s on 8 vCPUs (AMD EPYC).", "a search of paths of slip on the learned potential PET-MAD (36 atoms): 94 s on 16 vCPUs (AMD EPYC).", "r²SCAN single points of the perfect crystal, in the DFT code, in which at least one calculation stopped for want of memory (60 atoms): 2,265 s on 8 vCPUs (Intel Xeon).", "r²SCAN relaxations and single points along a slip, in the DFT code, 16 runs (60 atoms): 351 to 1,738 s each on 16 vCPUs (AMD EPYC, AMD EPYC 9755, Intel Xeon, Intel Xeon 6975P-C).", "HSE06 single points on r²SCAN's structures, in the DFT code (60 atoms): 1,402 s on 16 vCPUs (Intel Xeon).", "PBEsol search for the perfect crystal's volume, in the DFT code (4 atoms): 5 s on 8 vCPUs (AMD EPYC).", "PBEsol single points on r²SCAN's structures, in the DFT code (60 atoms): 2,010 s on 16 vCPUs (Intel Xeon).", "LDA search for the perfect crystal's volume, in the DFT code (4 atoms): 6 s on 8 vCPUs (AMD EPYC).", "LDA single points on r²SCAN's structures, in the DFT code (60 atoms): 487 s on 16 vCPUs (AMD EPYC 9755)."]}